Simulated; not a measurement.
{"subject": "The ideal tensile strength of the Σ9 (114)[1-10] symmetric tilt boundary of W (bcc), with O as an interstitial", "series": ["Tensile strength of the Σ9 (114)[1-10] symmetric tilt boundary of W (bcc) with guests, at 4.7 atoms per nm²", "Tensile strength of grain boundaries of W (bcc) with O"], "method": "Plane-wave PAW DFT in VASP 6.6.1 (our patched build, which its runs name), at 0 K, without vibrations or spin–orbit coupling. A periodic bicrystal is stretched along its boundaries' normal, with its width held at the bulk's and no shear strain, and its atoms are relaxed at each step. The strength is the highest normal stress on that path. r²SCAN, PBEsol and RPBE each have a path of their own, on their own lattice and with their own random shaking. The cell is too small for a crack or a dislocation to start locally, so this is an ideal strength, far above a real one. The cell has 34 sites, is 4.5 Å across at its narrowest, and has two equivalent boundaries about 13 Å apart. Their starting form was proposed by a search on potentials, relaxed by DFT in our DFT code, and scaled to VASP's lattice. Strains count from that clean cell's height. Each boundary has one O atom for every 0.21 nm², started at the site that was lowest for it in a wider cell, though another may be lower at this coverage. Whether so much would gather there isn't tested. A large guest's path starts compressed, and that of a small one on a site may start stretched. The clean boundary is pulled in the same cell, which may be wider than its smallest repeat, and so weaker. The steps are of 3% strain, until the stress has fallen by a fifth, or for three steps after its highest. A bicrystal goes on past such a fall while it has slid more than it has opened, and for up to six steps after its highest while its stress is rising again. Two more, of 1.5% and 0.75%, then start from the highest point so far, and from any earlier peak that it fell a fifth from. Each step's start is shaken by 0.02 Å, and relaxed without symmetry, by an optimiser of ours, to 0.008 eV/Å, or until its stress is 30% under the highest. So a stress that is marked as not fully relaxed shows only where we stopped, and might have fallen to nothing. No test for saddles follows, and the highest point usually lies slightly past an instability. The datasets are O and W_sv, the cutoff is 520 eV, and the Gaussian smearing is 0.15 eV. The bicrystal's mesh is 7×6×1. Stresses are corrected for the basis's own (Pulay) stress, which was found from the bulk's energies, and is +0.1 GPa in r²SCAN. The k-points that are listed for the lattice's runs are counted before the crystal's symmetry reduced them. The paths have no spin. r²SCAN's highest point is also solved from a start with parallel moments on its transition metals, though a rough first run in PBEsol can remove weak ones.", "known_errors": "In our tests, other shaking and a finer k-mesh changed 15 strengths of six boundaries by a median 2%, but one by over 10% (Cu with Bi), and moved Cu's stresses before the peak by up to 9% of its strength, and Al's by about 5%. Merely rerunning an Ir boundary that rearranges changed its strength by up to 12%. Doubling the cell's narrow side lowered the strength of Mo's Σ5 (310) by 11%, and made the Σ3 (111) of Mo and W give way sooner too, but didn't change that of NiAl's Σ5 (310). A second code, our DFT code, with the unstretched cell's height and shear relaxed, gave seven r²SCAN strengths from 5% lower to 0.5% higher. ", "lab_check": "This sort passed its lab check, of the sign of a guest's effect in metals, but with no margin. By the median of two or three boundaries, r²SCAN had the right sign for 36 of 37 pairs of guest and metal that mechanical tests find embrittled, and for 4 of 6 that they find strengthened. Three of those six changes are within 2% of zero, and it wrongly has Th weaken Ir by about 30%. Two more pairs had too few values. Most of the measurements are loose, and the strengths' sizes are unchecked.", "doubts": ["Some of these results are doubtful; see the notes after them."], "the_clean_boundary": {"strain_percent_and_stress_GPa": {"r²SCAN": [[0.0, -0.1], [3.0, 11.6], [6.0, 21.3], [9.0, 28.8], [12.0, 33.5], [13.5, 34.2], [14.25, 20.9, "not fully relaxed"], [15.0, 22.0, "not fully relaxed"]], "PBEsol": [[0.0, 0.2], [3.0, 12.0], [6.0, 21.7], [9.0, 29.2], [12.0, 34.3], [13.5, 35.6], [14.25, 35.9], [15.0, 23.1, "not fully relaxed"]], "RPBE": [[0.0, -0.3], [3.0, 10.6], [6.0, 19.4], [9.0, 26.2], [12.0, 30.4], [13.5, 31.1], [14.25, 21.6, "not fully relaxed"], [15.0, 20.6, "not fully relaxed"]]}, "strength_GPa": {"r²SCAN": 34.2, "PBEsol": 35.9, "RPBE": 31.1}, "r²SCAN_at_the_highest_stress": {"mean_sideways_stress_GPa": 18.6, "shear_stress_on_the_plane_GPa": 0.0}, "r²SCAN_structures": {"most_stretched_bond": {"atoms": "W–W", "length_A": {"at_0_percent": 3.18, "at_the_highest_stress": 4.12}, "its_nearer_atom_from_a_boundary_A": 0.4}, "roomiest_hole": {"at_0_percent": {"radius_to_the_nearest_nucleus_A": 2.2, "that_atom's_first_distance_from_a_boundary_A": 2}, "at_the_highest_stress": {"radius_to_the_nearest_nucleus_A": 2.5, "that_atom's_first_distance_from_a_boundary_A": 3}, "at_15_percent_not_fully_relaxed": {"radius_to_the_nearest_nucleus_A": 2.7, "that_atom's_first_distance_from_a_boundary_A": 0}}, "largest_sideways_slip_between_neighbours_A": {"at_the_highest_stress": 0.4, "at_15_percent_not_fully_relaxed": 0.4}}}, "the_boundary_with_O": {"strain_percent_and_stress_GPa": {"r²SCAN": [[0.0, -7.1], [3.0, 6.6], [6.0, 17.6], [9.0, 22.1], [12.0, 25.5], [13.5, 26.9], [14.25, 27.7], [15.0, 17.7, "not fully relaxed"], [18.0, 16.3, "not fully relaxed"], [21.0, 17.1, "not fully relaxed"]], "PBEsol": [[0.0, -6.9], [3.0, 7.0], [6.0, 18.0], [9.0, 23.0], [12.0, 27.3], [15.0, 29.5], [15.75, 19.5, "not fully relaxed"], [16.5, 19.5, "not fully relaxed"], [18.0, 19.6, "not fully relaxed"], [21.0, 18.1, "not fully relaxed"], [24.0, 20.4, "not fully relaxed"]], "RPBE": [[0.0, -6.7], [3.0, 5.8], [6.0, 15.6], [9.0, 20.0], [12.0, 23.1], [13.5, 24.2], [14.25, 24.8], [15.0, 12.7, "not fully relaxed"], [18.0, 14.5, "not fully relaxed"], [21.0, 14.9, "not fully relaxed"]]}, "strength_GPa": {"r²SCAN": 27.7, "PBEsol": 29.5, "RPBE": 24.8}, "r²SCAN_at_the_highest_stress": {"mean_sideways_stress_GPa": 14.9, "shear_stress_on_the_plane_GPa": 0.0}, "r²SCAN_structures": {"most_stretched_bond": {"atoms": "O–W", "length_A": {"at_0_percent": 2.18, "at_the_highest_stress": 3.65}, "its_nearer_atom_from_a_boundary_A": 0.7}, "roomiest_hole": {"at_0_percent": {"radius_to_the_nearest_nucleus_A": 2.1, "that_atom's_first_distance_from_a_boundary_A": 1}, "at_the_highest_stress": {"radius_to_the_nearest_nucleus_A": 2.6, "that_atom's_first_distance_from_a_boundary_A": 1}, "at_21_percent_not_fully_relaxed": {"radius_to_the_nearest_nucleus_A": 2.9, "that_atom's_first_distance_from_a_boundary_A": 1}}, "largest_sideways_slip_between_neighbours_A": {"at_the_highest_stress": 1.2, "at_21_percent_not_fully_relaxed": 2.6}}}, "result": {"strength_GPa": {"r²SCAN": 27.7, "PBEsol": 29.5, "RPBE": 24.8}, "change_from_the_clean_boundary_percent": {"r²SCAN": -19.0, "PBEsol": -17.8, "RPBE": -20.4}, "agreement": "The methods span 16% of the highest strength. In r²SCAN, PBEsol and RPBE it's weaker than the clean boundary. In r²SCAN, PBEsol and RPBE a boundary rearranged before its highest stress, so that comparison is less sure."}, "structure": {"about": "The bicrystal at its highest stress, relaxed in r²SCAN, in Cartesian Å. Its boundaries began near 0.5 and 0.0 of its height.", "cell": [[4.487, 0.0, 0.0], [-2.244, 4.759, 0.0], [0.0, 0.0, 29.846]], "atoms": ["W 3.31 1.66 0.31", "W 1.04 3.79 1.12", "W 1.05 1.15 1.95", "W -1.19 3.29 2.68", "W 3.30 0.63 3.53", "W 1.05 2.75 4.30", "W 1.05 0.11 5.12", "W -1.19 2.23 5.88", "W 3.29 -0.41 6.70", "W 1.05 1.72 7.48", "W -1.19 3.83 8.29", "W 3.29 1.22 9.07", "W 1.05 3.31 9.87", "W 1.03 0.68 10.65", "W -1.19 2.64 11.75", "W 3.22 0.03 12.05", "W 1.36 2.04 13.52", "W -1.05 3.10 15.23", "W 1.22 0.96 16.04", "W 1.21 3.60 16.87", "W 3.44 1.47 17.61", "W -1.04 4.13 18.46", "W 1.20 2.00 19.23", "W 1.20 4.65 20.04", "W 3.45 2.52 20.80", "W -1.04 5.17 21.62", "W 1.21 3.04 22.40", "W 3.45 0.93 23.21", "W -1.03 3.54 23.99", "W 1.20 1.45 24.79", "W 1.22 4.07 25.58", "W 3.45 2.11 26.68", "W -0.96 4.72 26.97", "W 0.90 2.71 28.44", "O -0.01 3.47 13.36", "O 2.26 1.28 28.28"]}, "notes_on_the_results": {"doubts": ["In r²SCAN, PBEsol and RPBE, the boundary with O left its starting form before its highest stress, as neighbours slid by over 1 Å, so that is a rearranged structure's."]}, "run_times": ["r²SCAN stresses of the perfect crystal, for its lattice, in VASP (1 atoms): 117 s on 16 vCPUs (AMD EPYC).", "PBEsol stresses of the perfect crystal, for its lattice, in VASP (1 atoms): 44 s on 16 vCPUs (AMD EPYC).", "RPBE stresses of the perfect crystal, for its lattice, in VASP (1 atoms): 63 s on 16 vCPUs (AMD EPYC).", "r²SCAN relaxation in VASP, 18 runs (34 to 36 atoms): 1,299 to 5,237 s each on 32 vCPUs (AMD EPYC, Intel Xeon).", "r²SCAN single point from other starting moments in VASP, 2 runs (34 to 36 atoms): 1,565 to 1,829 s each on 32 vCPUs (AMD EPYC, Intel Xeon).", "PBEsol relaxation in VASP, 19 runs (34 to 36 atoms): 558 to 3,476 s each on 32 vCPUs (AMD EPYC, Intel Xeon).", "RPBE relaxation in VASP, 18 runs (34 to 36 atoms): 557 to 2,664 s each on 32 vCPUs (AMD EPYC, Intel Xeon)."]}